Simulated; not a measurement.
{"series": "Thermal ALD from RuF5 and Al(CH3)3", "what_changes": "the film or its face", "about": "These values are gathered from the members' own records, and the series may have further members that aren't given here. A pair of members is compared in the methods that have both. The methods disagree on it if two put it in opposite orders, each by more than any stated margin, and it's otherwise too close to tell if one is within that margin. Signs are counted likewise. A percentage is null where the mean size is within the margin. Agreement between methods doesn't show that they're right.", "quantities": [{"quantity": "the width of the film's window of self-limited growth up to 400 °C, in K (25 for each temperature in it)", "methods_and_checks": ["Our own mean-field simulations of thermal ALD on one face of the film, every 25 °C from 50 to 650 °C, with rate constants from plane-wave DFT: rev-vdW-DF2's structures and vibrations, and each functional's single points. Doses are 10 Pa of the precursor for 2 s and 100 Pa of each co-reactant for 10 s. optB88-vdW is close kin to rev-vdW-DF2, and RPBE has no dispersion, which can give a molecule a false barrier to landing. The model has only the film's own surface and buries free carbon only where a quantity says so, so it can miss the decomposition that ends a real window. It assumes that by-products never return, so that an uphill cycle can run, that a dose of Si or B limits itself, and that just one layer of a compound film can react in a cycle, and mixes freely. It also assumes that H and a co-reactant's own species don't crowd the precursor's, though in DFT's layers they do. Many windows rest on that, so a note gives rev-vdW-DF2's value with shared crowding where it differs. Each cycle has its own list of steps, whose choice can change a carbon-bearing precursor's growth hundreds of times, and decide whether there is any. A full layer can jam, since a step's products need their whole size in it, which can give a false lack of growth. Growth can be very sensitive to those sizes: making one residue 7% smaller cut one cycle's a hundredfold, and giving fragments that differ only in H their own sizes, in place of one, moved some onsets by over 200 K, in several functionals alike. Growth counts as the film's where it's near its composition, the precursor doesn't go on depositing with its residues, and no one foreign solid stays favoured, with over one atom a nm² of its foreign elements on the face, through all the doses (in unlimited growth, the precursor's) of the last cycle, or of most of the last ones where they swing. One usually is after some dose, so a real film may be impure. Growth doesn't count as self-limited where a longer dose of the precursor, or of a co-reactant with Al or Zn, was found to raise the deposit steeply, to several layers. All four functionals put every checked deposition from a halide, a carbonyl or RuO4 too far uphill, by about half of its enthalpy's mean size, so a lack of growth, or etching, may be false even where they agree. This model missed our pass mark against published processes (70% of each outcome right, and temperatures within 50 K, better than guessing their median and 75% in order). So did an earlier version, whose cases guided its changes. It ran at its own doses, on flat faces, and is fitted to no case, but wasn't built blind to any. Growth counted, self-limited or not, at any temperature that the paper tried, unless one foreign solid stayed favoured. The figures are rev-vdW-DF2's. Its new cases are too few for a pass. Of 6 processes that grew the metal, it grew it in 3, but all of those are just old cases with one more dose. In 6 that grew an oxide or a nitride, it grew no metal, but nothing else either. For 7 precursors, its temperatures of decomposition were a mean 219 K from the published ones (42% of the absolute temperature; +162 K with its sign), or 120 K (23%; +40 K) if their carbon can become graphite, against 85 K for guessing their median. Many of the published ones are only upper bounds, and one is disputed. On the old cases, which are no test of the changes, it grew the metal in 19 of the 24 that did (RPBE in 4, and rev-vdW-DF2 in 2 if every adsorbate crowds every other), and wrongly in 3 of the 11 that didn't. It was off by 78 K (16%; +58 K) in 18 lowest reported temperatures of growth, against 47 K for guessing, and by 267 K (50%; +255 K) in 8 of decomposition, or 126 K (24%; +37 K) with graphite, against 86 K. Temperatures outside 50 to 650 °C count as those ends, and without graphite 9 of the 15 precursors didn't decompose below 650 °C. Most of the processes that grew the metal burn the ligands of Ru, Rh or Ir, and none confirms the model's growth from a chloride, or of a silicide or an aluminide. The model also missed our pass mark on published processes for Co, Cu, Ni, Pt, W and four nitrides, with no silicide or aluminide among them. They were listed beforehand, but the model was then changed after runs on closely related cycles, and a few weren't calculated. In rev-vdW-DF2 it grew the metal in 13 of 15 that did (7 if every adsorbate crowds every other, and 4 in RPBE), though two of those were only a Cu precursor's own decomposition. The count stayed at 13 until more of nitrogen's steps were added, which made it 14, but that came after these results had been seen, so the gain is no test. It grew the metal in just 2 of 12 more that had been set aside as poorer tests. It grew a conducting nitride in 2 of 10 that did, and only from 450 °C. Of 28 that gave an oxide, another nitride or nothing, it wrongly grew the conductor in 11 (4 with that crowding), and nothing in 14. With O₂ or O₃ as the only co-reactant, all 12 processes of Co, Cu, Ni and W really gave oxides, but it gave the metal in 7. It was off by a mean 122 K (23% of the absolute temperature; +89 K with its sign) in 11 lowest reported temperatures of growth, most of all on the nitrides, against 79 K for guessing their median. In 11 temperatures of decomposition, many only bounds and none on Cu or Ni, it was off by 264 K (51%; +264 K), or 135 K (26%; +84 K) with graphite, against 66 K. Those figures count as 650 °C the 2 that didn't grow below that, and the 7 that didn't decompose (1 with graphite)."], "members": [{"member": "Ru(0001)", "note": "AlF or AlF3 or RuF4 (which is assumed to be as volatile as RhF4) leaves as fast as its vapour pressure in the model allows at 100, 350 and 400 to 500 °C in rev-vdW-DF2; 150, 425 and 525 to 650 °C in r²SCAN+rVV10; 150, 250, 325 to 350 and 475 to 550 °C in optB88-vdW; 150 to 225 °C in RPBE. That rate is an upper bound, and the pressure can be several powers of ten off, so any etching, onset or end of growth there is unsure. At 400 °C in rev-vdW-DF2 the cycles don't settle, but swing, and their mean is given. Such swings need the model's uniform layer, and may not be real.", "rev-vdW-DF2": 0.0, "r²SCAN+rVV10": 0.0, "optB88-vdW": 0.0, "RPBE": 0.0}, {"member": "RuAl(100)", "note": "With shared crowding, 0 K. At 300 °C rev-vdW-DF2 favours solid AlF3 after RuF5, by 1.85 eV an atom; and C after Al(CH3)3, by 1.00 eV an atom. The model keeps such atoms on top, for another dose to remove, so a real film may be less pure, or that solid. AlF or AlF3 or RuF4 (which is assumed to be as volatile as RhF4) leaves as fast as its vapour pressure in the model allows at 375 to 475 °C in rev-vdW-DF2; 150 to 175, 225 and 450 to 650 °C in r²SCAN+rVV10; 150 to 175, 400 to 425 and 475 to 550 °C in optB88-vdW. That rate is an upper bound, and the pressure can be several powers of ten off, so any etching, onset or end of growth there is unsure. In rev-vdW-DF2 at 300 °C more of the metal goes into Ru2Al3 than into RuAl. It counts as the film because the whole deposit is within 9 at.% of its composition. At 400 °C in rev-vdW-DF2 the cycles don't settle, but swing, and their mean is given. Such swings need the model's uniform layer, and may not be real. In rev-vdW-DF2 at 300 to 400 °C a dose converts or removes nearly all of the main solid in the one layer within reach, so with a deeper reach it might go on. Near or below the simulated amounts of F*, DFT's layers rebuild the face or react, so their saturation is unsure, and a real face may go on reacting.", "rev-vdW-DF2": 25.0, "r²SCAN+rVV10": 0.0, "RPBE": 0.0}, {"member": "RuAl(110)", "note": "AlF or AlF3 leaves as fast as its vapour pressure in the model allows at 375 to 500 °C in rev-vdW-DF2; 425 and 500 to 650 °C in r²SCAN+rVV10; 250 and 400 to 550 °C in optB88-vdW; 150 to 200 °C in RPBE. That rate is an upper bound, and the pressure can be several powers of ten off, so any etching, onset or end of growth there is unsure. At 350 °C in rev-vdW-DF2; 400 °C in optB88-vdW; 150 °C in RPBE the cycles don't settle, but swing, and their mean is given. Such swings need the model's uniform layer, and may not be real. In rev-vdW-DF2 at 375 to 400 °C a dose converts or removes nearly all of the main solid in the one layer within reach, so with a deeper reach it might go on.", "rev-vdW-DF2": 0.0, "r²SCAN+rVV10": 0.0, "optB88-vdW": 0.0, "RPBE": 0.0}]}]}